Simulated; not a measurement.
{"formula": "K4Si(P2S6)2", "space_group": "C2/c", "property": "orbital make-up of the electronic states", "method": {"name": "r²SCAN+rVV10, with Löwdin's projections of the states", "program": "our DFT code", "known_error": "In our tests on 61 crystals, our DFT code and VASP agreed within 0.05 eV on a centre and 1 point on a share nine times in ten, but another choice of orbitals often changes a share by 10 to 60% of itself, and typically moves a centre by 0.1 eV, or by 0.3 for an early metal's d and 0.7 for a metal's p."}, "notes": ["Our DFT code projects the states on free atoms' orbitals, made orthogonal by Löwdin's method, and our own script averages over energy, so counts and shares are approximate.", "A shell's centre is the mean energy of the middle 80% of its filled states, over all its element's atoms, and its marks are the means around their 10% and 90% points. Its count includes its share of the bonds, so a formally empty shell has one too.", "Energies are from the valence-band top, and states are counted down to −17 eV. A shell may have gaps between its marks, so its centre is a mean and needn't be a level. Weight in a distant band can pull a mark far out, and the centre too.", "The shares of the highest filled and the lowest empty state are means over any states that are degenerate with them. Those within 0.3 eV can differ, since a flatter band nearby can outweigh that state.", "The rest of the states lies in shells that aren't named, such as most elements' outer s, or in no orbital, as between the atoms. Most metals' empty p shells aren't projected on, so their neighbours' counts and shares take in part of that weight.", "The remaining notes are on the crystal's structure and ground state.", "The gap in r²SCAN+rVV10 is typically 20 to 30% too narrow, by our tests."], "values": {"filled_shells": {"K 3p": {"electrons_per_atom": 6.0, "centre_eV": -12.69, "lower_mark_eV": -13.1, "upper_mark_eV": -12.3}, "Si 3p": {"electrons_per_atom": 2.2, "centre_eV": null, "lower_mark_eV": null, "upper_mark_eV": -3.0}, "P 3p": {"electrons_per_atom": 2.9, "centre_eV": null, "lower_mark_eV": null, "upper_mark_eV": -2.4}, "S 3p": {"electrons_per_atom": 4.6, "centre_eV": -2.15, "lower_mark_eV": -5.9, "upper_mark_eV": -0.3}}, "shares_within_0.3_eV_of_the_valence_band_top_percent": {"S 3p": 94, "P 3p": 2, "the rest": 4}, "shares_within_0.3_eV_of_the_conduction_band_bottom_percent": {"S 3p": 39, "P 3p": 20, "Si 3p": 8, "the rest": 33}, "shares_of_the_highest_filled_state_percent": {"S 3p": 96, "P 3p": 1, "the rest": 3}, "shares_of_the_lowest_empty_state_percent": {"S 3p": 36, "P 3p": 18, "Si 3p": 10, "the rest": 36}}, "structure": {"cell": {"a": 12.058, "b": 7.725, "c": 23.113, "beta": 100.18}, "sites": [["K", "8f", 0.1004, 0.0853, 0.1866], ["K", "8f", 0.1842, 0.4782, 0.5446], ["Si", "4e", 0, 0.537, 0.25], ["P", "8f", 0.0958, 0.2838, 0.874], ["P", "8f", 0.148, 0.437, 0.3837], ["S", "8f", 0.0405, 0.2985, 0.4194], ["S", "8f", 0.0655, 0.3289, 0.6827], ["S", "8f", 0.0752, 0.2051, 0.9519], ["S", "8f", 0.1392, 0.379, 0.2901], ["S", "8f", 0.1919, 0.1457, 0.8296], ["S", "8f", 0.1923, 0.07, 0.5783]], "relaxed_in": "r²SCAN+rVV10", "starting_structure": "a guess, made by putting other elements into another crystal's structure, and relaxing or resizing it with learned potentials"}, "ground_state": {"method": "r²SCAN+rVV10", "program": "our DFT code", "energy_above_hull_meV_per_atom": 0, "magnetic_order": "none"}, "notes_on_the_results": {"notes": ["Part of Si 3p lies far down, among the s bands, which pull its lower mark down to −14.1 eV, and can pull its centre too, which comes out at −7.16 eV, so neither is given as a value.", "Part of P 3p lies far down, among the s bands, which pull its lower mark down to −13.0 eV, and can pull its centre too, which comes out at −6.71 eV, so neither is given as a value.", "The highest energy at which K 3p holds most of the states is −12.32 eV, with no empty range between that and the next filled states."]}, "run_times": {"this_property": ["Our DFT code, r²SCAN+rVV10 single point with density of states (42 atoms, 48 k-points, 243-point k-mesh for the density of states): 5.9 min on 16 vCPUs (Intel Xeon)."]}}